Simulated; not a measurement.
{"material": "P4/nmm SnO(001) on F-43m ZnS(100)", "family": "junctions of semiconductors and insulators", "design": {"substrate": "ZnS", "film": "SnO", "fit": 1}, "method": "One abrupt interface between two stoichiometric slabs in vacuum, at 0 K, with the film strained to the substrate. Indices are on the axes of each space group's standard setting. Each crystal was relaxed beforehand in r²SCAN+rVV10 in VASP. The learned potential PET-MAD ranked its faces and endings, and with D3 chose the arrangement, and but for magnetic metals and some other magnets set the film's thinning and inner displacements and each slab's far face, which DFT holds as they are. r²SCAN+rVV10 in our DFT code (PAW, 480 eV, dipole correction) relaxed up to 6 Å on each side of the interface, and the same atoms of each slab alone, for up to three pairs of endings. The values are those of the pair with the highest work of separation less the cost of its two cuts, which is the potential's less what the bare slabs gain in DFT. Band edges are those of the unstrained bulk crystals in HSE06, plus any spin–orbit shift from r²SCAN in VASP, lined up by the atoms' potentials in each slab's middle, and followed to the interface along any field there.", "check_against_measurements": {"summary": "The valence offsets were compared with published measurements on 103 pairs, whatever face was measured, and the conduction offsets on 40, many of them derived from measured gaps. They were 0.91 and 0.93 eV off (root mean square). Half of the valence offsets were within 0.38 eV, but 19 missed by over 1 eV, and the worst by 3.9 eV. Sorted afterwards, those with a face that is said to be made neutral by a partly filled plane, or with a warning of a field, did no better than predicting no change, and those with a gap of over 6 eV were about 1.2 eV off. The work and the dipole are unchecked. About a fifth of the library was added after this comparison: most of its magnets, ordered alloys and semimetals, every crystal of over 24 atoms, and those with Pr, Nd or a noble gas.", "properties": {"valence offset": {"bar": "missed, with a mean error in a change of 0.92 eV, against a bar of 0.35 and 1.76 for predicting no change", "least_change_taken_as_resolved": "0.95 eV"}, "conduction offset": {"bar": "missed, with a mean error in a change of 0.70 eV, against a bar of 0.35 and 1.42 for predicting no change", "least_change_taken_as_resolved": "0.95 eV"}}}, "known_limit": "Our DFT code often warns that a k-mesh, which is shifted off Γ, lacks the crystal's symmetry. For 107 bulk crystals with that warning, the HSE06 gaps were within 0.1 eV of VASP's. Its effect on the slabs is untested.", "warnings": ["Nothing tests how far the two crystals would react in time, or whether this interface could be grown. Other faces, endings or oxygen contents can give very different values."], "caution": "Some of these results are doubtful; see the notes after them.", "substrate": {"formula": "ZnS", "space_group": "F-43m", "lattice_lengths_A": [5.37, 5.37, 5.37], "face": "(100)", "cells_in_the_ending": 2, "outer_planes_before_relaxing": "Zn, S₂ at 1.3 Å, Zn₂ at 2.7 Å", "on_the_relaxed_bare_face": "each element's outermost atom lies at a depth of 0.0 Å for Zn and 0.2 Å for S", "hse06_gap_eV": 3.4, "r2scan_rvv10_gap_without_spin_orbit_coupling_eV": 2.7, "spin_orbit_coupling_included": true, "bare_ionisation_energy_eV": 6.3, "bare_electron_affinity_eV": 2.9}, "film": {"formula": "SnO", "space_group": "P4/nmm", "lattice_lengths_A": [3.797, 3.797, 4.771], "face": "(001)", "cells_in_the_ending": 1, "outer_planes_before_relaxing": "Sn, O₂ at 1.2 Å, Sn at 2.3 Å", "on_the_relaxed_bare_face": "each element's outermost atom lies at a depth of 0.0 Å for Sn and 1.2 Å for O", "note": "The lattice lengths are the unstrained crystal's, and the bare levels the strained film's.", "hse06_gap_eV": 0.24, "r2scan_rvv10_gap_without_spin_orbit_coupling_eV": -0.01, "spin_orbit_coupling_included": true, "bare_ionisation_energy_eV": 4.37, "bare_electron_affinity_eV": 4.12}, "fit": "2 cells of SnO(001) on 2 of ZnS(100), with [1-10] along [001], in 28.8 Å² and 68 atoms; the film is strained by +0.0% and +0.0% in the plane and +0.5% along its normal", "values": {"valence_offset_eV": 0.96, "conduction_offset_eV": -2.2, "work_of_separation_J_per_m2": 0.57, "shortest_distance_across_A": 2.86, "interface_dipole_eV": -0.97, "alignment": "straddling (type I), with the lower conduction edge in SnO and the higher valence edge in SnO"}, "standard_errors": {}, "definitions": {"valence_offset_eV": "The film's valence edge less the substrate's.", "conduction_offset_eV": "The film's conduction edge less the substrate's.", "work_of_separation_J_per_m2": "The energy to part the interface into two relaxed slabs, with the film still strained.", "shortest_distance_across_A": "The shortest distance between an atom of the substrate and one of the film.", "interface_dipole_eV": "How far joining raises the film's levels against the substrate's, from where a common vacuum level puts them."}, "search": ["the learned potential PET-MAD, with D3's dispersion, relaxed 32 placings of 2 pairs of endings, and has a work of separation of 0.55 J/m² for this one", "ZnS(100) is made neutral by a partly filled outer plane, and ends, before relaxing and in 2 cells of its face, in Zn, S₂ at 1.3 Å, Zn₂ at 2.7 Å", "SnO ends, before relaxing and in one cell of its face, in Sn, O₂ at 1.2 Å, Sn at 2.3 Å"], "other_endings": ["in the same DFT with ZnS ending in S, Zn₂ at 1.3 Å, S₂ at 2.7 Å, which ranks 0.65 J/m² behind: valence offset +3.30 eV, conduction offset +0.14 eV, dipole −0.42 eV and work of separation 0.21 J/m², with a bare ionisation energy of 8.09 eV for ZnS and Sn–S nearest across (its joined cell's furthest atom, of Zn, moved 0.43 Å; less sure, for charge in r²SCAN's own bands)"], "bonding": "shortest distance across 2.86 Å (Sn–Zn, the film's atom first); contacts within 1.17 times their covalent radii and 0.7 Å of both atoms' shortest: Sn–Zn 6.9 per nm² at 2.86 Å", "structure": {"cell_A": [[3.798, 3.798, 0.0], [-3.798, 3.798, 0.0], [0.0, 0.0, 56.0]], "symbols": "Zn S S Zn Zn S S Zn Zn S S Zn Zn S S Zn Zn S S Zn Zn S S Zn Zn S S Zn Sn O O Sn Sn O O Sn Sn O O Sn Sn O O Sn Sn O O Sn Sn O O Sn Sn O O Sn Sn O O Sn Sn O O Sn Sn O O Sn", "substrate_atoms": 28, "positions_from_the_learned_potential_A": [[1.89, 1.9, 7.54], [-0.21, 1.9, 7.74], [0.2, 5.7, 7.73], [3.8, 3.8, 9.13], [-0.0, 3.8, 9.12], [1.9, 3.78, 10.48], [-1.9, 3.82, 10.48], [1.9, 1.9, 11.84], [-1.9, 1.9, 11.82], [-0.0, 1.9, 13.16], [0.0, 5.7, 13.16], [-3.8, 3.8, 14.5], [0.0, 3.8, 14.5], [1.9, 3.8, 15.84], [-1.9, 3.8, 15.84], [1.9, 1.9, 17.19], [-1.9, 1.9, 17.19], [0.0, 1.9, 18.53], [0.0, 5.7, 18.53], [-3.79, 3.8, 19.89], [0.0, 3.8, 19.87], [1.89, 3.79, 21.21], [-1.88, 3.79, 21.21], [-1.89, 5.69, 22.57], [1.9, 5.69, 22.57], [0.0, 1.7, 23.92], [0.0, 5.89, 23.92], [0.0, 3.8, 24.53], [0.0, 5.69, 48.46], [-1.9, 5.69, 47.3], [-0.0, 3.79, 47.3], [-1.9, 3.79, 46.15], [0.01, 5.68, 43.56], [-1.89, 5.68, 42.4], [0.01, 3.79, 42.4], [-1.89, 3.78, 41.25], [0.01, 5.68, 38.76], [-1.89, 5.68, 37.61], [0.01, 3.79, 37.61], [-1.89, 3.78, 36.46], [0.01, 5.68, 33.97], [-1.89, 5.68, 32.81], [0.01, 3.79, 32.82], [-1.89, 3.78, 31.66], [0.0, 5.7, 28.96], [-1.9, 5.69, 27.8], [-0.0, 3.79, 27.94], [-1.88, 3.79, 26.67], [0.0, 1.89, 48.46], [1.9, 5.69, 47.3], [-0.0, 7.59, 47.3], [1.9, 3.79, 46.15], [0.01, 1.89, 43.56], [1.9, 5.68, 42.4], [0.01, 7.58, 42.4], [1.9, 3.78, 41.25], [0.01, 1.89, 38.76], [1.9, 5.68, 37.61], [0.01, 7.58, 37.61], [1.9, 3.78, 36.46], [0.01, 1.89, 33.97], [1.9, 5.68, 32.81], [0.01, 7.58, 32.82], [1.9, 3.78, 31.66], [0.0, 1.88, 28.96], [1.9, 5.69, 27.79], [0.0, 7.59, 27.68], [1.88, 3.79, 26.67]], "relaxed_positions_A": [[1.89, 1.9, 7.54], [-0.21, 1.9, 7.74], [0.2, 5.7, 7.73], [3.8, 3.8, 9.13], [-0.0, 3.8, 9.12], [1.9, 3.78, 10.48], [-1.9, 3.82, 10.48], [1.9, 1.9, 11.84], [-1.9, 1.9, 11.82], [0.0, 1.9, 13.16], [0.0, 5.7, 13.16], [-3.8, 3.8, 14.5], [0.0, 3.8, 14.5], [1.9, 3.8, 15.84], [-1.9, 3.8, 15.84], [1.9, 1.9, 17.19], [-1.9, 1.9, 17.19], [0.0, 1.9, 18.53], [0.0, 5.7, 18.53], [-3.8, 3.8, 19.89], [0.0, 3.8, 19.87], [1.88, 3.8, 21.22], [-1.88, 3.8, 21.22], [-1.9, 5.69, 22.58], [1.9, 5.7, 22.58], [0.0, 1.68, 23.94], [0.0, 5.91, 23.94], [0.0, 3.8, 24.49], [-0.0, 5.69, 48.22], [-1.9, 5.69, 47.06], [-0.0, 3.8, 47.06], [-1.9, 3.8, 45.91], [0.0, 5.69, 43.31], [-1.9, 5.69, 42.16], [0.0, 3.79, 42.16], [-1.9, 3.79, 41.01], [0.0, 5.69, 38.52], [-1.9, 5.69, 37.37], [0.0, 3.79, 37.37], [-1.9, 3.79, 36.22], [0.0, 5.69, 33.73], [-1.9, 5.69, 32.57], [0.0, 3.79, 32.57], [-1.9, 3.79, 31.42], [0.0, 5.7, 28.94], [-1.9, 5.69, 27.78], [0.0, 3.79, 27.92], [-1.88, 3.79, 26.64], [-0.0, 1.9, 48.22], [1.89, 5.69, 47.06], [-0.0, 7.59, 47.06], [1.9, 3.8, 45.91], [0.0, 1.89, 43.31], [1.9, 5.69, 42.16], [0.0, 7.59, 42.16], [1.9, 3.79, 41.01], [0.0, 1.89, 38.52], [1.9, 5.69, 37.37], [0.0, 7.59, 37.37], [1.9, 3.79, 36.22], [0.0, 1.89, 33.73], [1.9, 5.69, 32.57], [0.0, 7.59, 32.57], [1.9, 3.79, 31.42], [0.0, 1.88, 28.94], [1.9, 5.69, 27.78], [0.0, 7.59, 27.67], [1.88, 3.79, 26.64]], "largest_force_eV_per_A": 0.032}, "notes_on_the_results": {"warnings": ["ZnS's bare levels, and so the dipole, are those of its partly filled plane, and may be far from a real surface's. So may the line-up, where the crystals hardly bond.", "r²SCAN all but closes SnO's gap, so its edges are less sure."]}, "run_times": ["structure search with the learned potential PET-MAD and D3 (68 atoms): 174 s on 16 vCPUs (AMD EPYC).", "r²SCAN+rVV10 potentials and edges of a bulk crystal in our DFT code, 2 runs (2 to 4 atoms): 4 to 7 s each on 16 vCPUs (AMD EPYC, Intel Xeon).", "HSE06 band edges of a bulk crystal in our DFT code, 2 runs (2 to 4 atoms): 8 to 9 s each on 16 vCPUs (AMD EPYC, Intel Xeon).", "r²SCAN+rVV10 relaxation of a slab in our DFT code, 5 runs (28 to 68 atoms): 16 to 211 s each on 16 vCPUs (AMD EPYC).", "r²SCAN+rVV10 single point of a slab in our DFT code, 5 runs (28 to 68 atoms): 14 to 77 s each on 16 vCPUs (AMD EPYC, Intel Xeon)."]}